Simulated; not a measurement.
{"material": "R-3m BaSiF₆(11-20) on P6₃/mmc InSe(0001)", "family": "junctions of semiconductors and insulators", "design": {"substrate": "InSe", "film": "BaSiF6", "fit": 1}, "method": "One abrupt interface between two stoichiometric slabs in vacuum, at 0 K, with the film strained to the substrate. Indices are on the axes of each space group's standard setting. Each crystal was relaxed beforehand in r²SCAN+rVV10 in VASP. The learned potential PET-MAD ranked its faces and endings, and with D3 chose the arrangement, and but for magnetic metals and some other magnets set the film's thinning and inner displacements and each slab's far face, which DFT holds as they are. r²SCAN+rVV10 in our DFT code (PAW, 480 eV, dipole correction) relaxed up to 6 Å on each side of the interface, and the same atoms of each slab alone, for up to three pairs of endings. The values are those of the pair with the highest work of separation less the cost of its two cuts, which is the potential's less what the bare slabs gain in DFT. Band edges are those of the unstrained bulk crystals in HSE06, plus any spin–orbit shift from r²SCAN in VASP, lined up by the atoms' potentials in each slab's middle, and followed to the interface along any field there.", "check_against_measurements": {"summary": "The valence offsets were compared with published measurements on 103 pairs, whatever face was measured, and the conduction offsets on 40, many of them derived from measured gaps. They were 0.91 and 0.93 eV off (root mean square). Half of the valence offsets were within 0.38 eV, but 19 missed by over 1 eV, and the worst by 3.9 eV. Sorted afterwards, those with a face that is said to be made neutral by a partly filled plane, or with a warning of a field, did no better than predicting no change, and those with a gap of over 6 eV were about 1.2 eV off. The work and the dipole are unchecked. About a fifth of the library was added after this comparison: most of its magnets, ordered alloys and semimetals, every crystal of over 24 atoms, and those with Pr, Nd or a noble gas.", "properties": {"valence offset": {"bar": "missed, with a mean error in a change of 0.92 eV, against a bar of 0.35 and 1.76 for predicting no change", "least_change_taken_as_resolved": "0.95 eV"}, "conduction offset": {"bar": "missed, with a mean error in a change of 0.70 eV, against a bar of 0.35 and 1.42 for predicting no change", "least_change_taken_as_resolved": "0.95 eV"}}}, "warnings": ["Nothing tests how far the two crystals would react in time, or whether this interface could be grown. Other faces, endings or oxygen contents can give very different values."], "substrate": {"formula": "InSe", "space_group": "P6_3/mmc", "lattice_lengths_A": [4.026, 4.026, 16.911], "face": "(0001)", "cells_in_the_ending": 1, "outer_planes_before_relaxing": "Se, In at 1.3 Å", "on_the_relaxed_bare_face": "each element's outermost atom lies at a depth of 0.0 Å for Se and 1.3 Å for In", "hse06_gap_eV": 1.12, "r2scan_rvv10_gap_without_spin_orbit_coupling_eV": 0.81, "spin_orbit_coupling_included": true, "bare_ionisation_energy_eV": 5.69, "bare_electron_affinity_eV": 4.57}, "film": {"formula": "BaSiF6", "space_group": "R-3m", "lattice_lengths_A": [7.131, 7.131, 6.939], "face": "(11-20)", "cells_in_the_ending": 1, "outer_planes_before_relaxing": "F₂, BaSiF₂ at 1.2 Å, F₂ at 2.4 Å", "on_the_relaxed_bare_face": "each element's outermost atom lies at a depth of 0.0 Å for F, 1.1 Å for Si and 1.3 Å for Ba", "note": "The lattice lengths are the unstrained crystal's, and the bare levels the strained film's.", "hse06_gap_eV": 10.32, "r2scan_rvv10_gap_without_spin_orbit_coupling_eV": 8.84, "spin_orbit_coupling_included": true, "bare_ionisation_energy_eV": 10.47, "bare_electron_affinity_eV": 0.16}, "fit": "3 cells of BaSiF₆(11-20) on 6 of InSe(0001), with [0001] along [1-100], in 84.2 Å² and 216 atoms; the film is strained by +0.5% and −2.2% in the plane and +0.9% along its normal", "values": {"valence_offset_eV": -4.7, "conduction_offset_eV": 4.49, "work_of_separation_J_per_m2": 0.2, "shortest_distance_across_A": 2.97, "interface_dipole_eV": 0.08, "alignment": "straddling (type I), with the lower conduction edge in InSe and the higher valence edge in InSe"}, "standard_errors": {}, "definitions": {"valence_offset_eV": "The film's valence edge less the substrate's.", "conduction_offset_eV": "The film's conduction edge less the substrate's.", "work_of_separation_J_per_m2": "The energy to part the interface into two relaxed slabs, with the film still strained.", "shortest_distance_across_A": "The shortest distance between an atom of the substrate and one of the film.", "interface_dipole_eV": "How far joining raises the film's levels against the substrate's, from where a common vacuum level puts them."}, "search": ["the learned potential PET-MAD, with D3's dispersion, relaxed 32 placings, and has a work of separation of 0.20 J/m² for this one", "InSe ends, before relaxing and in one cell of its face, in Se, In at 1.3 Å", "BaSiF₆ ends, before relaxing and in one cell of its face, in F₂, BaSiF₂ at 1.2 Å, F₂ at 2.4 Å"], "other_endings": [], "bonding": "shortest distance across 2.97 Å (F–Se, the film's atom first); contacts within 1.17 times their covalent radii and 0.7 Å of both atoms' shortest: none", "structure": {"cell_A": [[0.0, 6.973, 0.0], [-12.077, 0.0, 0.0], [0.0, 0.0, 60.48]], "symbols": "Se In In Se Se In In Se Se In In Se Se In In Se Se In In Se Se In In Se Se In In Se Se In In Se Se In In Se Se In In Se Se In In Se Se In In Se Se In In Se Se In In Se Se In In Se Se In In Se Se In In Se Se In In Se F F Ba Si F F F F F F Ba Si F F F F F F Ba Si F F F F F F Ba Si F F F F F F Ba Si F F F F F F Ba Si F F F F F F Ba Si F F F F F F Ba Si F F F F F F Ba Si F F F F F F Ba Si F F F F F F Ba Si F F F F F F Ba Si F F F F F F Ba Si F F F F F F Ba Si F F F F F F Ba Si F F F F F F Ba Si F F F F F F Ba Si F F F F F F Ba Si F F F F", "substrate_atoms": 72, "positions_from_the_learned_potential_A": [[-8.04, 2.33, 7.52], [-6.03, 1.17, 8.79], [-6.04, 1.16, 11.59], [-8.05, 2.32, 12.86], [-6.04, 1.16, 15.99], [-8.05, 2.32, 17.25], [-8.05, 2.32, 20.05], [-6.04, 1.16, 21.31], [-8.05, 2.32, 24.44], [-6.04, 1.16, 25.7], [-6.06, 1.14, 28.48], [-8.07, 2.31, 29.77], [-10.06, 5.82, 7.52], [-8.05, 4.66, 8.79], [-8.05, 4.65, 11.59], [-10.06, 5.81, 12.86], [-8.05, 4.65, 15.99], [-10.06, 5.81, 17.25], [-10.06, 5.81, 20.05], [-8.05, 4.65, 21.31], [-10.06, 5.81, 24.44], [-8.05, 4.65, 25.72], [-8.04, 4.64, 28.52], [-10.05, 5.83, 29.72], [-4.02, 2.33, 7.52], [-2.01, 1.17, 8.79], [-2.01, 1.16, 11.59], [-4.03, 2.32, 12.86], [-2.01, 1.16, 15.99], [-4.03, 2.32, 17.25], [-4.03, 2.32, 20.05], [-2.01, 1.16, 21.31], [-4.03, 2.32, 24.44], [-2.01, 1.16, 25.73], [-2.03, 1.15, 28.54], [-4.06, 2.31, 29.72], [-6.03, 5.82, 7.52], [-4.02, 4.66, 8.79], [-4.03, 4.65, 11.59], [-6.04, 5.81, 12.86], [-4.03, 4.65, 15.99], [-6.04, 5.81, 17.25], [-6.04, 5.81, 20.05], [-4.03, 4.65, 21.31], [-6.04, 5.81, 24.44], [-4.03, 4.65, 25.71], [-4.02, 4.64, 28.5], [-6.03, 5.81, 29.77], [-12.07, 2.33, 7.52], [-10.06, 1.17, 8.79], [-10.06, 1.16, 11.59], [-12.08, 2.32, 12.86], [-10.06, 1.16, 15.99], [-12.08, 2.32, 17.25], [-12.08, 2.32, 20.05], [-10.06, 1.16, 21.31], [-12.08, 2.32, 24.44], [-10.07, 1.17, 25.71], [-10.07, 1.17, 28.49], [-0.0, 2.33, 29.78], [-2.01, 5.82, 7.52], [-12.07, 4.66, 8.79], [-12.08, 4.65, 11.59], [-2.01, 5.81, 12.86], [-12.08, 4.65, 15.99], [-2.01, 5.81, 17.25], [-2.01, 5.81, 20.05], [-12.08, 4.65, 21.31], [-2.01, 5.81, 24.44], [-0.0, 4.65, 25.71], [-12.07, 4.65, 28.51], [-2.01, 5.79, 29.79], [-9.68, 2.8, 52.96], [-4.42, 5.35, 52.95], [-9.07, 5.23, 51.66], [-5.05, 6.4, 51.82], [-6.47, 5.44, 51.81], [-7.66, 2.71, 51.78], [-4.42, 5.39, 50.58], [-9.72, 2.75, 50.59], [-7.73, 5.08, 49.3], [-6.38, 3.08, 49.3], [-7.06, 0.59, 48.16], [-7.06, 4.08, 48.11], [-8.43, 3.09, 48.13], [-5.69, 5.07, 48.11], [-6.39, 3.08, 46.92], [-7.73, 5.08, 46.93], [-9.74, 2.76, 45.71], [-4.37, 5.41, 45.71], [-9.07, 5.24, 44.52], [-5.05, 6.4, 44.52], [-6.4, 5.39, 44.52], [-7.72, 2.77, 44.52], [-4.38, 5.4, 43.33], [-9.75, 2.75, 43.33], [-7.73, 5.08, 42.11], [-6.39, 3.08, 42.11], [-7.06, 0.59, 40.92], [-7.06, 4.08, 40.92], [-8.42, 3.07, 40.92], [-5.71, 5.09, 40.92], [-6.39, 3.08, 39.73], [-7.73, 5.08, 39.73], [-9.74, 2.76, 38.51], [-4.37, 5.41, 38.51], [-9.08, 5.24, 37.31], [-5.05, 6.4, 37.33], [-6.42, 5.41, 37.32], [-7.71, 2.75, 37.3], [-4.39, 5.4, 36.13], [-9.75, 2.75, 36.13], [-7.71, 5.06, 34.81], [-6.4, 3.08, 34.8], [-7.06, 0.58, 33.77], [-7.06, 4.07, 33.57], [-8.47, 3.07, 33.6], [-5.66, 5.06, 33.58], [-6.42, 3.03, 32.43], [-7.72, 5.1, 32.44], [-1.63, 5.13, 52.96], [-8.45, 0.7, 52.95], [-1.02, 0.58, 51.66], [-9.08, 1.75, 51.82], [-10.5, 0.79, 51.81], [-11.68, 5.03, 51.78], [-8.45, 0.74, 50.58], [-1.67, 5.08, 50.59], [-11.75, 0.43, 49.3], [-10.41, 5.41, 49.3], [-11.09, 2.92, 48.16], [-11.08, 6.41, 48.11], [-0.38, 5.41, 48.13], [-9.72, 0.43, 48.11], [-10.42, 5.4, 46.92], [-11.76, 0.43, 46.93], [-1.69, 5.08, 45.71], [-8.4, 0.76, 45.71], [-1.02, 0.59, 44.52], [-9.07, 1.76, 44.52], [-10.43, 0.74, 44.52], [-11.74, 5.09, 44.52], [-8.41, 0.76, 43.33], [-1.7, 5.08, 43.33], [-11.76, 0.43, 42.11], [-10.41, 5.41, 42.11], [-11.09, 2.92, 40.92], [-11.09, 6.4, 40.92], [-0.37, 5.39, 40.92], [-9.73, 0.44, 40.92], [-10.42, 5.4, 39.73], [-11.76, 0.43, 39.73], [-1.69, 5.08, 38.51], [-8.4, 0.76, 38.51], [-1.02, 0.59, 37.32], [-9.07, 1.75, 37.33], [-10.44, 0.76, 37.32], [-11.74, 5.07, 37.32], [-8.41, 0.75, 36.13], [-1.71, 5.08, 36.14], [-11.72, 0.41, 34.85], [-10.47, 5.36, 34.9], [-11.08, 2.85, 33.79], [-11.09, 6.33, 33.65], [-0.45, 5.4, 33.68], [-9.66, 0.3, 33.63], [-10.49, 5.22, 32.56], [-11.69, 0.38, 32.47], [-5.66, 0.48, 52.96], [-0.4, 3.02, 52.95], [-5.05, 2.91, 51.66], [-1.02, 4.07, 51.82], [-2.45, 3.11, 51.81], [-3.63, 0.38, 51.78], [-0.4, 3.07, 50.58], [-5.7, 0.43, 50.59], [-3.7, 2.76, 49.3], [-2.36, 0.76, 49.3], [-3.03, 5.24, 48.16], [-3.03, 1.76, 48.11], [-4.4, 0.76, 48.13], [-1.67, 2.75, 48.11], [-2.37, 0.76, 46.92], [-3.71, 2.75, 46.93], [-5.72, 0.43, 45.71], [-0.35, 3.08, 45.71], [-5.05, 2.92, 44.52], [-1.02, 4.08, 44.52], [-2.38, 3.07, 44.52], [-3.69, 0.44, 44.52], [-0.35, 3.08, 43.33], [-5.72, 0.43, 43.33], [-3.71, 2.76, 42.11], [-2.36, 0.76, 42.11], [-3.03, 5.24, 40.92], [-3.04, 1.76, 40.92], [-4.39, 0.74, 40.92], [-1.68, 2.77, 40.92], [-2.37, 0.76, 39.73], [-3.71, 2.75, 39.73], [-5.72, 0.43, 38.51], [-0.35, 3.08, 38.51], [-5.05, 2.92, 37.31], [-1.02, 4.08, 37.33], [-2.39, 3.08, 37.33], [-3.69, 0.42, 37.3], [-0.36, 3.08, 36.14], [-5.73, 0.43, 36.13], [-3.63, 2.77, 34.92], [-2.38, 0.75, 34.83], [-3.04, 5.28, 33.79], [-3.03, 1.8, 33.65], [-4.46, 0.86, 33.65], [-1.6, 2.74, 33.65], [-2.45, 0.79, 32.45], [-3.66, 2.91, 32.57]], "relaxed_positions_A": [[-8.04, 2.33, 7.52], [-6.03, 1.17, 8.79], [-6.04, 1.16, 11.59], [-8.05, 2.32, 12.86], [-6.04, 1.16, 15.99], [-8.05, 2.32, 17.25], [-8.05, 2.32, 20.05], [-6.04, 1.16, 21.31], [-8.05, 2.32, 24.44], [-6.05, 1.16, 25.69], [-6.06, 1.16, 28.46], [-8.07, 2.31, 29.76], [-10.06, 5.82, 7.52], [-8.05, 4.66, 8.79], [-8.05, 4.65, 11.59], [-10.06, 5.81, 12.86], [-8.05, 4.65, 15.99], [-10.06, 5.81, 17.25], [-10.06, 5.81, 20.05], [-8.05, 4.65, 21.31], [-10.06, 5.81, 24.44], [-8.04, 4.65, 25.72], [-8.03, 4.65, 28.52], [-10.05, 5.84, 29.71], [-4.02, 2.33, 7.52], [-2.01, 1.17, 8.79], [-2.01, 1.16, 11.59], [-4.03, 2.32, 12.86], [-2.01, 1.16, 15.99], [-4.03, 2.32, 17.25], [-4.03, 2.32, 20.05], [-2.01, 1.16, 21.31], [-4.03, 2.32, 24.44], [-2.01, 1.16, 25.72], [-2.01, 1.15, 28.53], [-4.06, 2.31, 29.71], [-6.03, 5.82, 7.52], [-4.02, 4.66, 8.79], [-4.03, 4.65, 11.59], [-6.04, 5.81, 12.86], [-4.03, 4.65, 15.99], [-6.04, 5.81, 17.25], [-6.04, 5.81, 20.05], [-4.03, 4.65, 21.31], [-6.04, 5.81, 24.44], [-4.03, 4.65, 25.7], [-4.01, 4.65, 28.48], [-6.01, 5.83, 29.77], [-12.07, 2.33, 7.52], [-10.06, 1.17, 8.79], [-10.06, 1.16, 11.59], [-12.08, 2.32, 12.86], [-10.06, 1.16, 15.99], [-12.08, 2.32, 17.25], [-12.08, 2.32, 20.05], [-10.06, 1.16, 21.31], [-12.08, 2.32, 24.44], [-10.07, 1.17, 25.69], [-10.07, 1.18, 28.47], [0.01, 2.34, 29.79], [-2.01, 5.82, 7.52], [-12.07, 4.66, 8.79], [-12.08, 4.65, 11.59], [-2.01, 5.81, 12.86], [-12.08, 4.65, 15.99], [-2.01, 5.81, 17.25], [-2.01, 5.81, 20.05], [-12.08, 4.65, 21.31], [-2.01, 5.81, 24.44], [-0.0, 4.65, 25.7], [-12.07, 4.65, 28.49], [-2.01, 5.78, 29.79], [-9.68, 2.8, 52.93], [-4.42, 5.34, 52.92], [-9.08, 5.23, 51.63], [-5.05, 6.39, 51.79], [-6.47, 5.43, 51.78], [-7.66, 2.7, 51.75], [-4.43, 5.39, 50.55], [-9.72, 2.75, 50.56], [-7.73, 5.08, 49.27], [-6.38, 3.08, 49.27], [-7.06, 0.59, 48.13], [-7.06, 4.08, 48.08], [-8.43, 3.08, 48.1], [-5.69, 5.07, 48.08], [-6.39, 3.08, 46.89], [-7.74, 5.07, 46.9], [-9.74, 2.75, 45.68], [-4.38, 5.4, 45.68], [-9.07, 5.24, 44.49], [-5.05, 6.4, 44.49], [-6.41, 5.39, 44.49], [-7.72, 2.76, 44.49], [-4.38, 5.4, 43.3], [-9.75, 2.75, 43.3], [-7.73, 5.07, 42.08], [-6.39, 3.08, 42.08], [-7.06, 0.59, 40.89], [-7.06, 4.08, 40.89], [-8.42, 3.06, 40.89], [-5.71, 5.09, 40.89], [-6.39, 3.08, 39.7], [-7.74, 5.07, 39.7], [-9.74, 2.75, 38.48], [-4.38, 5.4, 38.48], [-9.08, 5.23, 37.27], [-5.05, 6.4, 37.3], [-6.42, 5.4, 37.29], [-7.71, 2.75, 37.29], [-4.38, 5.4, 36.11], [-9.75, 2.74, 36.11], [-7.72, 5.07, 34.84], [-6.4, 3.08, 34.84], [-7.06, 0.59, 33.73], [-7.06, 4.07, 33.61], [-8.46, 3.08, 33.64], [-5.66, 5.07, 33.62], [-6.42, 3.04, 32.48], [-7.72, 5.1, 32.49], [-1.63, 5.12, 52.93], [-8.45, 0.69, 52.92], [-1.02, 0.58, 51.63], [-9.08, 1.74, 51.79], [-10.5, 0.79, 51.78], [-11.68, 5.03, 51.75], [-8.45, 0.74, 50.55], [-1.67, 5.07, 50.56], [-11.75, 0.43, 49.27], [-10.41, 5.4, 49.27], [-11.09, 2.91, 48.13], [-11.09, 6.4, 48.08], [-0.38, 5.41, 48.1], [-9.72, 0.42, 48.08], [-10.42, 5.4, 46.89], [-11.76, 0.42, 46.9], [-1.69, 5.07, 45.68], [-8.4, 0.75, 45.68], [-1.02, 0.59, 44.49], [-9.08, 1.75, 44.49], [-10.43, 0.74, 44.49], [-11.75, 5.09, 44.49], [-8.41, 0.75, 43.3], [-1.7, 5.07, 43.3], [-11.76, 0.43, 42.08], [-10.41, 5.4, 42.08], [-11.09, 2.91, 40.89], [-11.09, 6.4, 40.89], [-0.37, 5.39, 40.89], [-9.73, 0.44, 40.89], [-10.42, 5.4, 39.7], [-11.76, 0.42, 39.7], [-1.69, 5.07, 38.48], [-8.4, 0.75, 38.48], [-1.02, 0.59, 37.27], [-9.07, 1.75, 37.3], [-10.44, 0.76, 37.3], [-11.74, 5.07, 37.29], [-8.4, 0.75, 36.11], [-1.71, 5.07, 36.11], [-11.74, 0.41, 34.86], [-10.46, 5.37, 34.92], [-11.08, 2.85, 33.75], [-11.09, 6.34, 33.66], [-0.44, 5.4, 33.7], [-9.67, 0.32, 33.64], [-10.47, 5.23, 32.58], [-11.7, 0.38, 32.49], [-5.66, 0.48, 52.93], [-0.4, 3.02, 52.92], [-5.05, 2.9, 51.63], [-1.03, 4.07, 51.79], [-2.45, 3.11, 51.78], [-3.63, 0.38, 51.75], [-0.4, 3.06, 50.55], [-5.7, 0.42, 50.56], [-3.7, 2.75, 49.27], [-2.36, 0.75, 49.27], [-3.04, 5.24, 48.13], [-3.03, 1.75, 48.08], [-4.4, 0.76, 48.1], [-1.67, 2.75, 48.08], [-2.37, 0.75, 46.89], [-3.71, 2.75, 46.9], [-5.72, 0.43, 45.68], [-0.35, 3.08, 45.68], [-5.05, 2.91, 44.49], [-1.02, 4.08, 44.49], [-2.38, 3.06, 44.49], [-3.69, 0.44, 44.49], [-0.36, 3.08, 43.3], [-5.72, 0.42, 43.3], [-3.71, 2.75, 42.08], [-2.36, 0.75, 42.08], [-3.04, 5.24, 40.89], [-3.04, 1.75, 40.89], [-4.39, 0.74, 40.89], [-1.68, 2.76, 40.89], [-2.37, 0.75, 39.7], [-3.71, 2.75, 39.7], [-5.72, 0.43, 38.48], [-0.35, 3.08, 38.48], [-5.05, 2.92, 37.27], [-1.03, 4.07, 37.3], [-2.39, 3.07, 37.3], [-3.69, 0.42, 37.29], [-0.35, 3.07, 36.11], [-5.74, 0.43, 36.11], [-3.64, 2.77, 34.93], [-2.38, 0.76, 34.85], [-3.04, 5.29, 33.75], [-3.03, 1.81, 33.66], [-4.45, 0.85, 33.66], [-1.61, 2.75, 33.68], [-2.45, 0.8, 32.47], [-3.67, 2.91, 32.59]], "largest_force_eV_per_A": 0.105}, "run_times": ["structure search with the learned potential PET-MAD and D3 (216 atoms): 1,099 s on 16 vCPUs (AMD EPYC).", "r²SCAN+rVV10 potentials and edges of a bulk crystal in our DFT code, 2 runs (8 atoms): 7 to 8 s each on 16 vCPUs (Intel Xeon).", "HSE06 band edges of a bulk crystal in our DFT code, 2 runs (8 atoms): 8 to 14 s each on 16 vCPUs (AMD EPYC, Intel Xeon).", "r²SCAN+rVV10 relaxation of a slab in our DFT code, 3 runs (72 to 216 atoms): 39 to 833 s each on 16 vCPUs (AMD EPYC).", "r²SCAN+rVV10 single point of a slab in our DFT code, 3 runs (72 to 216 atoms): 76 to 351 s each on 16 vCPUs (AMD EPYC)."]}